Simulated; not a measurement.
{"series": "Adsorption of the methylaluminium chlorides on amorphous Si₃N₄ with 4.3 F and 4.3 NH per nm²", "what_changes": "the number of Cl", "about": "These values are gathered from the members' own records, and the series may have further members that aren't given here. A pair of members is compared in the methods that have both. The methods disagree on it if two put it in opposite orders, each by more than any stated margin, and it's otherwise too close to tell if one is within that margin. Signs are counted likewise. A percentage is null where the mean size is within the margin. Agreement between methods doesn't show that they're right.", "quantities": [{"quantity": "adsorption energy, in eV", "methods_and_checks": ["Plane-wave PAW DFT, with one adsorbate in a periodic slab's cell. A learned potential proposed the poses, r²SCAN+rVV10 relaxed the best, and the other functionals took its lowest structure, which they relaxed again on metals and left as it was elsewhere, so another form may be lower in them. Each value is for the lowest structure found in which the adsorbate stays whole, counted from the clean slab and the free adsorbate, and is negative for binding. A member that reacted in every start, or in effect in its lowest structure, is missing. Reactions weren't searched for and no barrier was calculated, so a member with no remark on a lower product may be only metastable too. Members can also differ in their cell, as each one's coverage shows, and unlike surfaces in their slab's thickness and in how fully they're ended."], "members": [{"member": "AlMe3", "note": "0.9 per nm²; Al bonded to the surface's N at 2.09 Å; counted from a metastable form of the clean slab; counted from the monomer, though its vapour can be largely dimers; its class is unchecked against measurements", "r²SCAN+rVV10": -1.07, "rev-vdW-DF2": -0.92, "RPBE-D3": -0.93, "HSE06-D3": -1.17, "ωB97M-V": -1.08}, {"member": "AlMe2Cl", "note": "0.9 per nm²; Al bonded to the surface's N at 2.03 Å, hydrogen-bonded; counted from a metastable form of the clean slab; counted from the monomer, though its vapour can be largely dimers; its class is unchecked against measurements", "r²SCAN+rVV10": -1.32, "rev-vdW-DF2": -1.15, "RPBE-D3": -1.15, "HSE06-D3": -1.43, "ωB97M-V": -1.32}, {"member": "AlCl3", "note": "0.9 per nm²; Al bonded to the surface's N at 1.96 Å, hydrogen-bonded; counted from a metastable form of the clean slab; counted from the monomer, though its vapour can be largely dimers; its class is unchecked against measurements", "r²SCAN+rVV10": -1.75, "rev-vdW-DF2": -1.55, "RPBE-D3": -1.56, "HSE06-D3": -1.89, "ωB97M-V": -1.77}], "agreement": {"margin": 0.05, "all methods": {"on_each_member's_sign": {"agree": 3, "disagree": 0}, "on_each_pair's_order": {"agree": 3, "disagree": 0}}, "rev-vdW-DF2 against r²SCAN+rVV10": {"on_each_member's_sign": {"agree": 3, "disagree": 0}, "on_each_pair's_order": {"agree": 3, "disagree": 0}, "mean_difference": 0.173, "mean_absolute_difference_as_percent_of_the_mean_size": 12.6, "mean_absolute_difference_in_changes_between_members_as_percent_of_their_mean_size": 7.4}, "RPBE-D3 against r²SCAN+rVV10": {"on_each_member's_sign": {"agree": 3, "disagree": 0}, "on_each_pair's_order": {"agree": 3, "disagree": 0}, "mean_difference": 0.167, "mean_absolute_difference_as_percent_of_the_mean_size": 12.1, "mean_absolute_difference_in_changes_between_members_as_percent_of_their_mean_size": 7.4}, "HSE06-D3 against r²SCAN+rVV10": {"on_each_member's_sign": {"agree": 3, "disagree": 0}, "on_each_pair's_order": {"agree": 3, "disagree": 0}, "mean_difference": -0.117, "mean_absolute_difference_as_percent_of_the_mean_size": 8.5, "mean_absolute_difference_in_changes_between_members_as_percent_of_their_mean_size": 5.9}, "ωB97M-V against r²SCAN+rVV10": {"on_each_member's_sign": {"agree": 3, "disagree": 0}, "on_each_pair's_order": {"agree": 3, "disagree": 0}, "mean_difference": -0.01, "mean_absolute_difference_as_percent_of_the_mean_size": 0.7, "mean_absolute_difference_in_changes_between_members_as_percent_of_their_mean_size": 2.9}}}]}